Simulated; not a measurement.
{"material": "Fd-3m La₂Zr₂O₇(110) on Fd-3m Ca₂Ta₂O₇(110)", "family": "junctions of semiconductors and insulators", "design": {"substrate": "Ca2Ta2O7", "film": "La2Zr2O7", "fit": 1}, "method": "One abrupt interface between two stoichiometric slabs in vacuum, at 0 K, with the film strained to the substrate. Indices are on the axes of each space group's standard setting. Each crystal was relaxed beforehand in r²SCAN+rVV10 in VASP. The learned potential PET-MAD ranked its faces and endings, and with D3 chose the arrangement, and but for magnetic metals and some other magnets set the film's thinning and inner displacements and each slab's far face, which DFT holds as they are. r²SCAN+rVV10 in our DFT code (PAW, 480 eV, dipole correction) relaxed up to 6 Å on each side of the interface, and the same atoms of each slab alone, for up to three pairs of endings. The values are those of the pair with the highest work of separation less the cost of its two cuts, which is the potential's less what the bare slabs gain in DFT. Band edges are those of the unstrained bulk crystals in HSE06, plus any spin–orbit shift from r²SCAN in VASP, lined up by the atoms' potentials in each slab's middle, and followed to the interface along any field there.", "check_against_measurements": {"summary": "The valence offsets were compared with published measurements on 103 pairs, whatever face was measured, and the conduction offsets on 40, many of them derived from measured gaps. They were 0.91 and 0.93 eV off (root mean square). Half of the valence offsets were within 0.38 eV, but 19 missed by over 1 eV, and the worst by 3.9 eV. Sorted afterwards, those with a face that is said to be made neutral by a partly filled plane, or with a warning of a field, did no better than predicting no change, and those with a gap of over 6 eV were about 1.2 eV off. The work and the dipole are unchecked. About a fifth of the library was added after this comparison: most of its magnets, ordered alloys and semimetals, every crystal of over 24 atoms, and those with Pr, Nd or a noble gas.", "properties": {"valence offset": {"bar": "missed, with a mean error in a change of 0.92 eV, against a bar of 0.35 and 1.76 for predicting no change", "least_change_taken_as_resolved": "0.95 eV"}, "conduction offset": {"bar": "missed, with a mean error in a change of 0.70 eV, against a bar of 0.35 and 1.42 for predicting no change", "least_change_taken_as_resolved": "0.95 eV"}}}, "known_limit": "Our DFT code often warns that a k-mesh, which is shifted off Γ, lacks the crystal's symmetry. For 107 bulk crystals with that warning, the HSE06 gaps were within 0.1 eV of VASP's. Its effect on the slabs is untested.", "warnings": ["Nothing tests how far the two crystals would react in time, or whether this interface could be grown. Other faces, endings or oxygen contents can give very different values."], "caution": "Some of these results are doubtful; see the notes after them.", "substrate": {"formula": "Ca2Ta2O7", "space_group": "Fd-3m", "lattice_lengths_A": [10.412, 10.412, 10.412], "face": "(110)", "cells_in_the_ending": 1, "outer_planes_before_relaxing": "O₂, CaTa at 0.4 Å, O₂ at 0.8 Å, Ca₂Ta₂O₆ at 2.3 Å (the cut goes through a plane of O₄, and leaves it partly filled, with O₂)", "on_the_relaxed_bare_face": "each element's outermost atom lies at a depth of 0.0 Å for O, 0.5 Å for Ca and 0.5 Å for Ta", "hse06_gap_eV": 3.71, "r2scan_rvv10_gap_without_spin_orbit_coupling_eV": 2.78, "spin_orbit_coupling_included": true, "bare_ionisation_energy_eV": 6.14, "bare_electron_affinity_eV": 2.43}, "film": {"formula": "La2Zr2O7", "space_group": "Fd-3m", "lattice_lengths_A": [10.784, 10.784, 10.784], "face": "(110)", "cells_in_the_ending": 1, "outer_planes_before_relaxing": "O₂, LaZr at 0.3 Å, O₂ at 0.7 Å, La₂Zr₂O₆ at 2.2 Å (the cut goes through a plane of O₄, and leaves it partly filled, with O₂)", "on_the_relaxed_bare_face": "each element's outermost atom lies at a depth of 0.0 Å for O, 0.2 Å for La and 0.4 Å for Zr", "note": "The lattice lengths are the unstrained crystal's, and the bare levels the strained film's.", "hse06_gap_eV": 5.55, "r2scan_rvv10_gap_without_spin_orbit_coupling_eV": 4.49, "spin_orbit_coupling_included": true, "bare_ionisation_energy_eV": 6.56, "bare_electron_affinity_eV": 1.02}, "fit": "1 cell of La₂Zr₂O₇(110) on 1 of Ca₂Ta₂O₇(110), with [1-10] along [1-10], in 76.7 Å² and 220 atoms; the film is strained by −3.5% and −3.5% in the plane and +3.0% along its normal", "values": {"valence_offset_eV": -1.46, "conduction_offset_eV": 0.37, "work_of_separation_J_per_m2": 3.1, "shortest_distance_across_A": 1.96, "interface_dipole_eV": -1.04, "alignment": "straddling (type I), with the lower conduction edge in Ca₂Ta₂O₇ and the higher valence edge in Ca₂Ta₂O₇"}, "standard_errors": {}, "definitions": {"valence_offset_eV": "The film's valence edge less the substrate's.", "conduction_offset_eV": "The film's conduction edge less the substrate's.", "work_of_separation_J_per_m2": "The energy to part the interface into two relaxed slabs, with the film still strained.", "shortest_distance_across_A": "The shortest distance between an atom of the substrate and one of the film.", "interface_dipole_eV": "How far joining raises the film's levels against the substrate's, from where a common vacuum level puts them."}, "search": ["the learned potential PET-MAD, with D3's dispersion, relaxed 32 placings, and has a work of separation of 3.04 J/m² for this one", "Ca₂Ta₂O₇ ends, before relaxing and in one cell of its face, in O₂, CaTa at 0.4 Å, O₂ at 0.8 Å, Ca₂Ta₂O₆ at 2.3 Å (the cut goes through a plane of O₄, and leaves it partly filled, with O₂)", "La₂Zr₂O₇ ends, before relaxing and in one cell of its face, in O₂, LaZr at 0.3 Å, O₂ at 0.7 Å, La₂Zr₂O₆ at 2.2 Å (the cut goes through a plane of O₄, and leaves it partly filled, with O₂)"], "other_endings": [], "bonding": "shortest distance across 1.96 Å (O–Ta, the film's atom first); contacts within 1.17 times their covalent radii and 0.7 Å of both atoms' shortest: O–Ta 3.9 per nm² at 1.96–2.00 Å, Zr–O 3.9 per nm² at 2.09–2.11 Å, La–O 5.2 per nm² at 2.21–2.71 Å, O–Ca 5.2 per nm² at 2.32–2.66 Å", "structure": {"cell_A": [[7.362, 0.0, 0.0], [0.0, 10.412, 0.0], [0.0, 0.0, 51.84]], "symbols": "O O Ca Ta O O Ca Ca Ta Ta O O O O O O O O O O Ca Ca Ta Ta O O O O Ca Ca Ta Ta O O O O O O O O O O Ca Ca Ta Ta O O O O Ca Ca Ta Ta O O O O O O O O O O Ca Ca Ta Ta O O O O Ca Ca Ta Ta O O O O O O O O O O Ca Ca Ta Ta O O O O Ca Ca Ta Ta O O O O O O O O Ca Ta O O O O La Zr O O La La Zr Zr O O O O O O O O O O La La Zr Zr O O O O La La Zr Zr O O O O O O O O O O La La Zr Zr O O O O La La Zr Zr O O O O O O O O O O La La Zr Zr O O O O La La Zr Zr O O O O O O O O O O La La Zr Zr O O O O La La Zr Zr O O O O O O O O La Zr O O", "substrate_atoms": 110, "positions_from_the_learned_potential_A": [[5.86, 2.85, 6.64], [1.5, 2.85, 6.64], [3.67, 3.96, 7.15], [7.36, 3.8, 7.14], [1.37, 5.4, 7.4], [6.0, 5.41, 7.4], [1.88, 1.3, 8.76], [5.48, 1.3, 8.76], [1.76, 6.42, 8.95], [5.6, 6.42, 8.95], [3.68, 2.78, 8.91], [7.36, 0.31, 9.09], [0.0, 7.27, 8.86], [3.68, 6.17, 8.56], [7.36, 3.28, 8.94], [3.68, 10.11, 8.89], [1.47, 5.22, 10.33], [2.26, 7.92, 10.11], [5.11, 7.92, 10.11], [5.89, 5.22, 10.34], [0.0, 9.18, 10.64], [3.68, 3.78, 10.87], [7.36, 3.82, 10.81], [3.68, 9.24, 10.51], [5.91, 2.67, 11.16], [5.1, 0.05, 11.17], [2.25, 0.04, 11.17], [1.45, 2.67, 11.16], [5.52, 6.51, 12.57], [1.84, 6.51, 12.57], [5.52, 1.3, 12.57], [1.84, 1.3, 12.57], [0.0, 7.81, 12.57], [3.68, 5.21, 12.57], [3.68, 2.01, 12.57], [0.0, 0.59, 12.57], [3.68, 8.4, 12.57], [0.0, 4.61, 12.57], [5.1, 0.0, 13.99], [5.94, 2.6, 13.99], [1.42, 2.6, 13.99], [2.26, 0.0, 13.99], [3.68, 3.9, 14.41], [0.0, 9.11, 14.41], [3.68, 9.11, 14.41], [0.0, 3.9, 14.41], [2.26, 7.81, 14.83], [1.42, 5.21, 14.83], [5.94, 5.21, 14.83], [5.1, 7.81, 14.83], [1.84, 1.3, 16.25], [5.52, 1.3, 16.25], [1.84, 6.51, 16.25], [5.52, 6.51, 16.25], [3.68, 2.6, 16.25], [0.0, 0.0, 16.25], [0.0, 7.21, 16.25], [3.68, 5.8, 16.25], [0.0, 3.2, 16.25], [3.68, 9.82, 16.25], [1.42, 5.21, 17.67], [2.26, 7.81, 17.67], [5.1, 7.81, 17.67], [5.94, 5.21, 17.67], [0.0, 9.11, 18.09], [3.68, 3.9, 18.09], [0.0, 3.9, 18.09], [3.68, 9.11, 18.09], [5.94, 2.6, 18.51], [5.1, 0.0, 18.51], [2.26, 0.0, 18.51], [1.42, 2.6, 18.51], [5.51, 6.51, 19.89], [1.85, 6.51, 19.89], [5.52, 1.29, 19.92], [1.85, 1.3, 19.92], [7.36, 7.79, 19.91], [3.68, 5.21, 19.92], [3.68, 2.02, 19.94], [0.0, 0.59, 19.92], [3.68, 8.4, 19.93], [0.0, 4.61, 19.94], [5.12, 10.4, 21.33], [5.94, 2.59, 21.36], [1.42, 2.59, 21.36], [2.24, 10.4, 21.33], [3.69, 3.93, 21.73], [0.01, 9.11, 21.67], [3.68, 9.11, 21.79], [0.0, 3.89, 21.78], [2.26, 7.81, 22.21], [1.42, 5.19, 22.21], [5.93, 5.19, 22.2], [5.1, 7.81, 22.22], [1.88, 1.33, 23.53], [5.48, 1.33, 23.53], [1.85, 6.48, 23.62], [5.55, 6.49, 23.62], [3.68, 2.62, 23.56], [7.36, 0.05, 23.52], [0.0, 7.25, 23.57], [3.69, 5.81, 23.64], [7.36, 3.21, 23.63], [3.68, 9.9, 23.55], [1.42, 5.23, 25.07], [5.95, 5.22, 25.08], [3.68, 3.72, 25.43], [0.0, 3.83, 25.51], [5.92, 2.66, 25.89], [1.45, 2.66, 25.89], [1.99, 7.76, 45.2], [5.38, 7.76, 45.2], [7.36, 9.28, 45.02], [3.68, 8.87, 44.84], [5.13, 10.38, 44.58], [2.23, 10.38, 44.58], [5.56, 6.44, 43.15], [1.8, 6.43, 43.17], [5.43, 1.25, 43.01], [1.93, 1.24, 43.02], [0.0, 8.13, 43.12], [3.68, 5.26, 43.02], [3.68, 2.23, 43.18], [0.0, 1.19, 43.6], [3.68, 8.21, 42.99], [7.36, 4.88, 43.04], [5.28, 10.36, 41.5], [5.78, 2.56, 41.41], [1.58, 2.56, 41.42], [2.08, 10.36, 41.5], [3.68, 3.93, 41.17], [0.0, 8.92, 40.99], [3.68, 9.06, 41.06], [0.0, 3.9, 41.2], [2.15, 7.78, 40.74], [1.51, 5.2, 40.73], [5.85, 5.21, 40.73], [5.21, 7.78, 40.73], [1.84, 1.28, 39.14], [5.52, 1.27, 39.14], [1.84, 6.48, 39.14], [5.52, 6.48, 39.14], [3.68, 2.62, 39.14], [0.0, 10.34, 39.14], [0.0, 7.37, 39.14], [3.68, 5.59, 39.14], [0.0, 3.07, 39.14], [3.68, 9.9, 39.14], [1.54, 5.2, 37.5], [2.15, 7.76, 37.51], [5.22, 7.76, 37.51], [5.82, 5.2, 37.5], [0.0, 9.08, 37.18], [3.68, 3.88, 37.18], [0.0, 3.88, 37.18], [3.68, 9.08, 37.18], [5.82, 2.55, 36.85], [5.23, 10.4, 36.85], [2.14, 10.41, 36.85], [1.54, 2.56, 36.85], [5.52, 6.48, 35.21], [1.84, 6.48, 35.22], [5.52, 1.27, 35.21], [1.84, 1.27, 35.21], [0.0, 7.83, 35.22], [3.68, 5.13, 35.21], [3.68, 2.16, 35.21], [0.0, 0.38, 35.22], [3.68, 8.27, 35.21], [0.0, 4.69, 35.21], [5.22, 10.4, 33.58], [5.83, 2.55, 33.58], [1.54, 2.55, 33.58], [2.14, 10.41, 33.57], [3.68, 3.88, 33.25], [0.0, 9.08, 33.25], [3.68, 9.08, 33.25], [0.0, 3.88, 33.25], [2.14, 7.76, 32.92], [1.54, 5.2, 32.93], [5.82, 5.2, 32.92], [5.23, 7.76, 32.92], [1.84, 1.28, 31.29], [5.52, 1.27, 31.29], [1.84, 6.48, 31.29], [5.52, 6.48, 31.29], [3.68, 2.62, 31.29], [0.0, 10.34, 31.29], [0.0, 7.37, 31.28], [3.68, 5.59, 31.29], [0.0, 3.07, 31.29], [3.68, 9.9, 31.29], [1.53, 5.21, 29.65], [2.14, 7.76, 29.67], [5.22, 7.77, 29.68], [5.83, 5.21, 29.64], [7.36, 9.06, 29.31], [3.68, 3.88, 29.29], [7.36, 3.88, 29.37], [3.68, 9.07, 29.35], [5.82, 2.56, 29.06], [5.22, 10.41, 29.04], [2.15, 10.41, 29.04], [1.54, 2.57, 29.05], [5.51, 6.47, 27.34], [1.85, 6.46, 27.34], [5.52, 1.28, 27.44], [1.85, 1.28, 27.44], [7.36, 7.81, 27.36], [3.68, 5.1, 27.3], [3.68, 2.16, 27.41], [0.0, 0.39, 27.43], [3.68, 8.24, 27.39], [0.0, 4.66, 27.33], [5.21, 0.01, 25.84], [2.16, 0.01, 25.83], [7.36, 9.25, 25.38], [3.68, 9.15, 25.49], [2.15, 7.74, 25.11], [5.21, 7.75, 25.1]], "relaxed_positions_A": [[5.86, 2.85, 6.64], [1.5, 2.85, 6.64], [3.67, 3.96, 7.15], [7.36, 3.8, 7.14], [1.37, 5.4, 7.4], [6.0, 5.41, 7.4], [1.88, 1.3, 8.76], [5.48, 1.3, 8.76], [1.76, 6.42, 8.95], [5.6, 6.42, 8.95], [3.68, 2.78, 8.91], [7.36, 0.31, 9.09], [0.0, 7.27, 8.86], [3.68, 6.17, 8.56], [7.36, 3.28, 8.94], [3.68, 10.11, 8.89], [1.47, 5.22, 10.33], [2.26, 7.92, 10.11], [5.11, 7.92, 10.11], [5.89, 5.22, 10.34], [0.0, 9.18, 10.64], [3.68, 3.78, 10.87], [7.36, 3.82, 10.81], [3.68, 9.24, 10.51], [5.91, 2.67, 11.16], [5.1, 0.05, 11.17], [2.25, 0.04, 11.17], [1.45, 2.67, 11.16], [5.52, 6.51, 12.57], [1.84, 6.51, 12.57], [5.52, 1.3, 12.57], [1.84, 1.3, 12.57], [0.0, 7.81, 12.57], [3.68, 5.21, 12.57], [3.68, 2.01, 12.57], [0.0, 0.59, 12.57], [3.68, 8.4, 12.57], [0.0, 4.61, 12.57], [5.1, 0.0, 13.99], [5.94, 2.6, 13.99], [1.42, 2.6, 13.99], [2.26, 0.0, 13.99], [3.68, 3.9, 14.41], [0.0, 9.11, 14.41], [3.68, 9.11, 14.41], [0.0, 3.9, 14.41], [2.26, 7.81, 14.83], [1.42, 5.21, 14.83], [5.94, 5.21, 14.83], [5.1, 7.81, 14.83], [1.84, 1.3, 16.25], [5.52, 1.3, 16.25], [1.84, 6.51, 16.25], [5.52, 6.51, 16.25], [3.68, 2.6, 16.25], [0.0, 0.0, 16.25], [0.0, 7.21, 16.25], [3.68, 5.8, 16.25], [0.0, 3.2, 16.25], [3.68, 9.82, 16.25], [1.42, 5.21, 17.67], [2.26, 7.81, 17.67], [5.1, 7.81, 17.67], [5.94, 5.21, 17.67], [0.0, 9.11, 18.09], [3.68, 3.9, 18.09], [0.0, 3.9, 18.09], [3.68, 9.11, 18.09], [5.94, 2.6, 18.51], [5.1, 0.0, 18.51], [2.26, 0.0, 18.51], [1.42, 2.6, 18.51], [5.51, 6.51, 19.91], [1.85, 6.51, 19.91], [5.52, 1.3, 19.93], [1.85, 1.3, 19.93], [7.36, 7.79, 19.91], [3.68, 5.21, 19.92], [3.68, 2.02, 19.93], [0.0, 0.59, 19.92], [3.68, 8.4, 19.93], [0.0, 4.6, 19.94], [5.12, 10.4, 21.33], [5.94, 2.59, 21.36], [1.42, 2.59, 21.36], [2.25, 10.4, 21.33], [3.68, 3.93, 21.74], [0.0, 9.11, 21.67], [3.68, 9.1, 21.8], [0.0, 3.9, 21.79], [2.27, 7.8, 22.21], [1.42, 5.19, 22.21], [5.94, 5.19, 22.2], [5.1, 7.8, 22.21], [1.88, 1.33, 23.55], [5.48, 1.33, 23.55], [1.84, 6.49, 23.63], [5.53, 6.49, 23.63], [3.68, 2.62, 23.57], [7.36, 0.04, 23.52], [0.0, 7.23, 23.57], [3.68, 5.81, 23.63], [7.36, 3.21, 23.63], [3.68, 9.89, 23.56], [1.42, 5.22, 25.07], [5.95, 5.22, 25.07], [3.68, 3.72, 25.44], [0.0, 3.83, 25.53], [5.92, 2.66, 25.9], [1.44, 2.66, 25.9], [1.99, 7.76, 45.22], [5.37, 7.76, 45.23], [7.36, 9.28, 45.04], [3.68, 8.87, 44.86], [5.13, 10.38, 44.6], [2.23, 10.38, 44.6], [5.56, 6.44, 43.18], [1.8, 6.43, 43.19], [5.43, 1.25, 43.04], [1.93, 1.24, 43.04], [-0.0, 8.13, 43.14], [3.68, 5.26, 43.05], [3.68, 2.23, 43.21], [0.0, 1.19, 43.63], [3.68, 8.21, 43.01], [7.36, 4.88, 43.07], [5.28, 10.36, 41.52], [5.78, 2.56, 41.44], [1.58, 2.56, 41.44], [2.08, 10.36, 41.52], [3.68, 3.94, 41.19], [-0.0, 8.92, 41.01], [3.68, 9.06, 41.09], [0.0, 3.9, 41.23], [2.15, 7.78, 40.76], [1.51, 5.2, 40.75], [5.85, 5.21, 40.75], [5.21, 7.78, 40.76], [1.84, 1.28, 39.16], [5.52, 1.27, 39.16], [1.84, 6.48, 39.16], [5.52, 6.48, 39.16], [3.68, 2.62, 39.16], [0.0, 10.34, 39.16], [0.0, 7.37, 39.16], [3.68, 5.59, 39.17], [0.0, 3.07, 39.16], [3.68, 9.9, 39.16], [1.54, 5.2, 37.53], [2.14, 7.76, 37.53], [5.22, 7.76, 37.53], [5.82, 5.2, 37.52], [0.0, 9.08, 37.2], [3.68, 3.88, 37.2], [-0.0, 3.88, 37.2], [3.68, 9.08, 37.2], [5.82, 2.55, 36.87], [5.22, 10.4, 36.88], [2.14, 10.41, 36.87], [1.54, 2.56, 36.87], [5.52, 6.48, 35.24], [1.84, 6.48, 35.24], [5.52, 1.27, 35.24], [1.84, 1.27, 35.24], [0.0, 7.83, 35.24], [3.68, 5.13, 35.24], [3.68, 2.16, 35.23], [0.0, 0.38, 35.24], [3.68, 8.27, 35.24], [-0.0, 4.69, 35.24], [5.22, 10.4, 33.6], [5.83, 2.55, 33.6], [1.54, 2.55, 33.6], [2.14, 10.41, 33.6], [3.68, 3.88, 33.28], [-0.0, 9.08, 33.27], [3.68, 9.08, 33.27], [0.0, 3.88, 33.28], [2.14, 7.76, 32.95], [1.54, 5.2, 32.95], [5.82, 5.2, 32.95], [5.22, 7.76, 32.95], [1.84, 1.28, 31.31], [5.52, 1.27, 31.31], [1.84, 6.48, 31.31], [5.52, 6.48, 31.31], [3.68, 2.62, 31.31], [0.0, 10.34, 31.31], [0.0, 7.37, 31.31], [3.68, 5.59, 31.32], [0.0, 3.07, 31.31], [3.68, 9.9, 31.31], [1.53, 5.21, 29.66], [2.14, 7.76, 29.69], [5.22, 7.76, 29.69], [5.83, 5.21, 29.66], [7.36, 9.06, 29.33], [3.68, 3.88, 29.31], [7.36, 3.88, 29.39], [3.68, 9.07, 29.38], [5.82, 2.57, 29.07], [5.22, 10.41, 29.05], [2.14, 10.41, 29.05], [1.55, 2.57, 29.06], [5.51, 6.47, 27.37], [1.85, 6.46, 27.37], [5.52, 1.28, 27.45], [1.85, 1.28, 27.45], [7.36, 7.82, 27.36], [3.68, 5.1, 27.3], [3.68, 2.16, 27.41], [0.0, 0.39, 27.43], [3.68, 8.24, 27.4], [0.0, 4.67, 27.35], [5.21, 0.02, 25.84], [2.16, 0.02, 25.84], [7.36, 9.25, 25.37], [3.68, 9.16, 25.52], [2.15, 7.75, 25.1], [5.21, 7.75, 25.1]], "largest_force_eV_per_A": 0.048}, "notes_on_the_results": {"warnings": ["Ca₂Ta₂O₇'s bare levels, and so the dipole, are those of its partly filled plane, and may be far from a real surface's. So may the line-up, where the crystals hardly bond.", "In the slab of La₂Zr₂O₇, the elements' potentials have shifted from the bulk's by amounts that differ by 0.37 eV, and their mean places its edges.", "La₂Zr₂O₇'s bare levels, and so the dipole, are those of its partly filled plane, and may be far from a real surface's. So may the line-up, where the crystals hardly bond."]}, "run_times": ["structure search with the learned potential PET-MAD and D3 (220 atoms): 563 s on 16 vCPUs (Intel Xeon).", "r²SCAN+rVV10 potentials and edges of a bulk crystal in our DFT code, 2 runs (22 atoms): 8 to 9 s each on 16 vCPUs (AMD EPYC).", "HSE06 band edges of a bulk crystal in our DFT code, 2 runs (22 atoms): 13 to 15 s each on 60 vCPUs (AMD EPYC, Intel Xeon).", "r²SCAN+rVV10 relaxation of a slab in our DFT code, 3 runs (110 to 220 atoms): 84 to 591 s each on 16 vCPUs (Intel Xeon).", "r²SCAN+rVV10 single point of a slab in our DFT code, 3 runs (110 to 220 atoms): 60 to 232 s each on 16 vCPUs (AMD EPYC)."]}